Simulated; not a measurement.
{"series": "Wet etching by H₃O⁺ (hydrolysis), with 6 further water molecules: Si(OH)₃ bound to a bridging C", "what_changes": "the group that leaves", "about": "These values are gathered from the members' own records, and the series may have further members that aren't given here. A pair of members is compared in the methods that have both. The methods disagree on it if two put it in opposite orders, each by more than any stated margin, and it's otherwise too close to tell if one is within that margin. Signs are counted likewise. A percentage is null where the mean size is within the margin. Agreement between methods doesn't show that they're right.", "quantities": [{"quantity": "the free-energy barrier at 25 °C, in kJ/mol, as the largest rise from the separate reactants, their complex or an intermediate", "methods_and_checks": ["Each cluster is a free molecule, whose name gives the bond that breaks after a dash, or as atoms 1 and 2 of its SMILES, and one step's rate isn't a film's etch rate. The functionals' values are def2-TZVPD single points by PySCF 2.15.1, in SMD water unless another continuum is named, on B3LYP-D4's structures, which a learned potential proposed, and with B3LYP-D4's vibrations. Any CCSD(T) is Psi4 1.11's DLPNO, with MP2's correction to the basis limit and ωB97M-V's solvation. The separate reactants are the cluster alone, and the etchant with its waters, each at 1 mol/L but for water, which is pure. Every method's barrier is along the path whose top is the lowest found by ωB97M-V, though it may start from a minimum beside that path, and every method's highest free energy is on that same path, which needn't be the lowest by the other methods. These calculations missed their check against measurements. ωB97M-V's barriers are 13 kJ/mol (17%) off on average for molecules in water, and order 49 of 53 clearly different pairs rightly, but its differences are about as far off as the measured ones are large. Against films' etch rates it's 27 kJ/mol (30%) off for Si, Ge and their compounds, and 44 (54%) too low for metals' oxides. It orders only 24 of 35 clear pairs of films rightly, and wrongly makes nitride faster than silica in dilute HF, and Ge slower than Si in H₂O₂.", "H₃O⁺ has to stay beside the bond, and one of its own few waters attacks, so its barrier is probably higher than in a bath. ", "Water's own path also runs in such a bath, so a barrier above water's doesn't mean that this etchant slows the step."], "members": [{"member": "Si(OH)₃–CH₃", "note": "Dissociative.", "ωB97M-V": 177.1, "PBE0-D3(BJ)": 168.1, "r²SCAN-D4": 157.2, "LC-ωPBE-D3(BJ)": 181.4, "ωB97M-V in C-PCM": 177.4}, {"member": "Si(OH)₃–CH₂SiH₃", "note": "Direct.", "PBE0-D3(BJ)": 150.3, "r²SCAN-D4": 142.1, "LC-ωPBE-D3(BJ)": 163.3, "ωB97M-V in C-PCM": 159.3}]}, {"quantity": "the path's highest free energy above the separate reactants at 25 °C, in kJ/mol", "methods_and_checks": ["Each cluster is a free molecule, whose name gives the bond that breaks after a dash, or as atoms 1 and 2 of its SMILES, and one step's rate isn't a film's etch rate. The functionals' values are def2-TZVPD single points by PySCF 2.15.1, in SMD water unless another continuum is named, on B3LYP-D4's structures, which a learned potential proposed, and with B3LYP-D4's vibrations. Any CCSD(T) is Psi4 1.11's DLPNO, with MP2's correction to the basis limit and ωB97M-V's solvation. The separate reactants are the cluster alone, and the etchant with its waters, each at 1 mol/L but for water, which is pure. Every method's barrier is along the path whose top is the lowest found by ωB97M-V, though it may start from a minimum beside that path, and every method's highest free energy is on that same path, which needn't be the lowest by the other methods. These calculations missed their check against measurements. ωB97M-V's barriers are 13 kJ/mol (17%) off on average for molecules in water, and order 49 of 53 clearly different pairs rightly, but its differences are about as far off as the measured ones are large. Against films' etch rates it's 27 kJ/mol (30%) off for Si, Ge and their compounds, and 44 (54%) too low for metals' oxides. It orders only 24 of 35 clear pairs of films rightly, and wrongly makes nitride faster than silica in dilute HF, and Ge slower than Si in H₂O₂.", "H₃O⁺ has to stay beside the bond, and one of its own few waters attacks, so its barrier is probably higher than in a bath. ", "Water's own path also runs in such a bath, so a barrier above water's doesn't mean that this etchant slows the step."], "members": [{"member": "Si(OH)₃–CH₃", "ωB97M-V": 177.1, "PBE0-D3(BJ)": 168.1, "r²SCAN-D4": 157.2, "LC-ωPBE-D3(BJ)": 181.4, "ωB97M-V in C-PCM": 177.4}, {"member": "Si(OH)₃–CH₂SiH₃", "PBE0-D3(BJ)": 150.3, "r²SCAN-D4": 142.1, "LC-ωPBE-D3(BJ)": 163.3, "ωB97M-V in C-PCM": 159.3}]}]}